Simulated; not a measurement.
{"material": "Pm-3m BaZrO₃(100) on P6₃/mmc MoTe₂(0001)", "family": "junctions of semiconductors and insulators", "design": {"substrate": "MoTe2", "film": "BaZrO3", "fit": 1}, "method": "One abrupt interface between two stoichiometric slabs in vacuum, at 0 K, with the film strained to the substrate. Indices are on the axes of each space group's standard setting. Each crystal was relaxed beforehand in r²SCAN+rVV10 in VASP. The learned potential PET-MAD ranked its faces and endings, and with D3 chose the arrangement, and but for magnetic metals and some other magnets set the film's thinning and inner displacements and each slab's far face, which DFT holds as they are. r²SCAN+rVV10 in our DFT code (PAW, 480 eV, dipole correction) relaxed up to 6 Å on each side of the interface, and the same atoms of each slab alone, for up to three pairs of endings. The values are those of the pair with the highest work of separation less the cost of its two cuts, which is the potential's less what the bare slabs gain in DFT. Band edges are those of the unstrained bulk crystals in HSE06, plus any spin–orbit shift from r²SCAN in VASP, lined up by the atoms' potentials in each slab's middle, and followed to the interface along any field there.", "check_against_measurements": {"summary": "The valence offsets were compared with published measurements on 103 pairs, whatever face was measured, and the conduction offsets on 40, many of them derived from measured gaps. They were 0.91 and 0.93 eV off (root mean square). Half of the valence offsets were within 0.38 eV, but 19 missed by over 1 eV, and the worst by 3.9 eV. Sorted afterwards, those with a face that is said to be made neutral by a partly filled plane, or with a warning of a field, did no better than predicting no change, and those with a gap of over 6 eV were about 1.2 eV off. The work and the dipole are unchecked. About a fifth of the library was added after this comparison: most of its magnets, ordered alloys and semimetals, every crystal of over 24 atoms, and those with Pr, Nd or a noble gas.", "properties": {"valence offset": {"bar": "missed, with a mean error in a change of 0.92 eV, against a bar of 0.35 and 1.76 for predicting no change", "least_change_taken_as_resolved": "0.95 eV"}, "conduction offset": {"bar": "missed, with a mean error in a change of 0.70 eV, against a bar of 0.35 and 1.42 for predicting no change", "least_change_taken_as_resolved": "0.95 eV"}}}, "warnings": ["Nothing tests how far the two crystals would react in time, or whether this interface could be grown. Other faces, endings or oxygen contents can give very different values."], "substrate": {"formula": "MoTe2", "space_group": "P6_3/mmc", "lattice_lengths_A": [3.546, 3.546, 14.239], "face": "(0001)", "cells_in_the_ending": 1, "outer_planes_before_relaxing": "Te, Mo at 1.8 Å", "on_the_relaxed_bare_face": "each element's outermost atom lies at a depth of 0.0 Å for Te and 1.8 Å for Mo", "hse06_gap_eV": 1.21, "r2scan_rvv10_gap_without_spin_orbit_coupling_eV": 0.9, "spin_orbit_coupling_included": true, "bare_ionisation_energy_eV": 5.14, "bare_electron_affinity_eV": 3.93}, "film": {"formula": "BaZrO3", "space_group": "Pm-3m", "lattice_lengths_A": [4.195, 4.195, 4.195], "face": "(100)", "cells_in_the_ending": 1, "outer_planes_before_relaxing": "ZrO₂, BaO at 2.1 Å", "on_the_relaxed_bare_face": "each element's outermost atom lies at a depth of 0.0 Å for O, 0.0 Å for Zr and 1.9 Å for Ba", "note": "The lattice lengths are the unstrained crystal's, and the bare levels the strained film's.", "hse06_gap_eV": 4.68, "r2scan_rvv10_gap_without_spin_orbit_coupling_eV": 3.74, "spin_orbit_coupling_included": true, "bare_ionisation_energy_eV": 6.51, "bare_electron_affinity_eV": 1.83}, "fit": "3 cells of BaZrO₃(100) on 5 of MoTe₂(0001), with [011] along [1-100], in 54.4 Å² and 135 atoms; the film is strained by +3.5% and −0.4% in the plane and −0.5% along its normal", "values": {"valence_offset_eV": -1.41, "conduction_offset_eV": 2.06, "work_of_separation_J_per_m2": 0.51, "shortest_distance_across_A": 3.21, "interface_dipole_eV": -0.04, "alignment": "straddling (type I), with the lower conduction edge in MoTe₂ and the higher valence edge in MoTe₂"}, "standard_errors": {}, "definitions": {"valence_offset_eV": "The film's valence edge less the substrate's.", "conduction_offset_eV": "The film's conduction edge less the substrate's.", "work_of_separation_J_per_m2": "The energy to part the interface into two relaxed slabs, with the film still strained.", "shortest_distance_across_A": "The shortest distance between an atom of the substrate and one of the film.", "interface_dipole_eV": "How far joining raises the film's levels against the substrate's, from where a common vacuum level puts them."}, "search": ["the learned potential PET-MAD, with D3's dispersion, relaxed 32 placings of 2 pairs of endings, and has a work of separation of 0.62 J/m² for this one", "MoTe₂ ends, before relaxing and in one cell of its face, in Te, Mo at 1.8 Å", "BaZrO₃ ends, before relaxing and in one cell of its face, in ZrO₂, BaO at 2.1 Å"], "other_endings": ["in the same DFT with BaZrO₃ ending in BaO, ZrO₂ at 2.1 Å, which ranks 0.10 J/m² behind: valence offset −0.42 eV, conduction offset +3.05 eV, dipole −0.64 eV and work of separation 0.39 J/m², with a bare ionisation energy of 4.92 eV for BaZrO₃ and O–Te nearest across (its joined cell's furthest atom, of Ba, moved 0.24 Å)"], "bonding": "shortest distance across 3.21 Å (Zr–Te, the film's atom first); contacts within 1.17 times their covalent radii and 0.7 Å of both atoms' shortest: Zr–Te 5.5 per nm² at 3.21–3.39 Å", "structure": {"cell_A": [[0.0, 6.142, 0.0], [-8.865, -3.071, 0.0], [0.0, 0.0, 60.48]], "symbols": "Te Mo Te Te Mo Te Te Mo Te Te Mo Te Te Mo Te Te Mo Te Te Mo Te Te Mo Te Te Mo Te Te Mo Te Te Mo Te Te Mo Te Te Mo Te Te Mo Te Te Mo Te Te Mo Te Te Mo Te Te Mo Te Te Mo Te Te Mo Te Ba O Zr O O Ba O Zr O O Ba O Zr O O Ba O Zr O O Ba O Zr O O Ba O Zr O O Ba O Zr O O Ba O Zr O O Ba O Zr O O Ba O Zr O O Ba O Zr O O Ba O Zr O O Ba O Zr O O Ba O Zr O O Ba O Zr O O", "substrate_atoms": 60, "positions_from_the_learned_potential_A": [[-5.32, 1.02, 6.92], [-7.1, 2.05, 8.71], [-5.32, 1.02, 10.5], [-7.09, 2.05, 13.98], [-5.32, 1.02, 15.77], [-7.09, 2.05, 17.57], [-5.32, 1.02, 21.1], [-7.09, 2.05, 22.89], [-5.32, 1.02, 24.69], [-7.1, 2.03, 28.19], [-5.34, 1.01, 30.0], [-7.14, 2.03, 31.76], [-1.78, 1.02, 6.92], [-3.55, 2.05, 8.71], [-1.78, 1.02, 10.5], [-3.55, 2.05, 13.98], [-1.77, 1.02, 15.77], [-3.55, 2.05, 17.57], [-1.77, 1.02, 21.1], [-3.55, 2.05, 22.89], [-1.77, 1.02, 24.69], [-3.57, 2.03, 28.19], [-1.77, 1.0, 29.97], [-3.53, 2.03, 31.76], [-3.55, 4.09, 6.92], [-5.33, -1.02, 8.71], [-3.55, 4.09, 10.5], [-5.32, -1.02, 13.98], [-3.55, 4.09, 15.77], [-5.32, -1.02, 17.57], [-3.55, 4.09, 21.1], [-5.32, -1.02, 22.89], [-3.55, 4.09, 24.69], [-5.33, -1.04, 28.2], [-3.54, 4.07, 29.98], [-5.34, -1.06, 31.74], [-7.1, -2.05, 6.92], [-0.01, 2.05, 8.71], [-7.1, -2.05, 10.5], [0.0, 2.05, 13.98], [-7.09, -2.05, 15.77], [0.0, 2.05, 17.57], [-7.09, -2.05, 21.1], [0.0, 2.05, 22.89], [-7.09, -2.05, 24.69], [-0.01, 2.02, 28.17], [-7.13, -2.07, 29.98], [-0.02, 2.04, 31.78], [-0.0, 4.09, 6.92], [-1.78, 5.12, 8.71], [-0.01, 4.09, 10.5], [-1.77, 5.12, 13.98], [0.0, 4.09, 15.77], [-1.77, 5.12, 17.57], [0.0, 4.09, 21.1], [-1.77, 5.12, 22.89], [0.0, 4.09, 24.69], [-1.79, 5.09, 28.17], [-0.03, 4.07, 29.97], [-1.78, 5.1, 31.78], [-8.34, -1.09, 53.39], [-8.36, 1.95, 53.56], [-8.35, 1.97, 51.54], [-6.87, 0.43, 51.51], [-0.96, 3.5, 51.51], [-8.35, -1.1, 49.37], [-8.35, 1.96, 49.4], [-8.35, 1.97, 47.33], [-6.87, 0.43, 47.33], [-0.96, 3.5, 47.33], [-8.35, -1.11, 45.24], [-8.35, 1.97, 45.24], [-8.35, 1.97, 43.15], [-6.87, 0.43, 43.15], [-0.96, 3.5, 43.15], [-8.35, -1.11, 41.07], [-8.35, 1.97, 41.07], [-8.35, 1.96, 39.0], [-6.88, 0.43, 39.01], [-0.96, 3.5, 39.01], [-8.35, -1.1, 36.81], [-8.35, 1.95, 36.89], [-8.35, 1.97, 34.92], [-6.87, 0.42, 34.94], [-0.96, 3.5, 34.91], [-5.39, 1.98, 53.39], [-5.4, -1.12, 53.56], [-5.39, -1.1, 51.54], [-3.92, 3.5, 51.51], [-6.87, 3.5, 51.51], [-5.39, 1.97, 49.37], [-5.4, -1.11, 49.4], [-5.39, -1.11, 47.33], [-3.92, 3.5, 47.33], [-6.87, 3.5, 47.33], [-5.39, 1.97, 45.24], [-5.39, -1.11, 45.24], [-5.39, -1.11, 43.15], [-3.92, 3.5, 43.15], [-6.87, 3.5, 43.15], [-5.39, 1.97, 41.07], [-5.39, -1.11, 41.07], [-5.4, -1.11, 39.0], [-3.92, 3.5, 39.0], [-6.87, 3.5, 39.0], [-5.4, 1.97, 36.82], [-5.39, -1.09, 36.92], [-5.4, -1.1, 34.93], [-3.92, 3.5, 34.97], [-6.87, 3.51, 34.97], [-2.43, 5.05, 53.39], [-2.45, 1.95, 53.56], [-2.44, 1.97, 51.54], [-0.96, 0.43, 51.51], [-3.92, 0.43, 51.51], [-2.44, 5.04, 49.37], [-2.44, 1.96, 49.4], [-2.44, 1.97, 47.33], [-0.96, 0.43, 47.33], [-3.92, 0.43, 47.33], [-2.44, 5.04, 45.24], [-2.44, 1.97, 45.24], [-2.44, 1.97, 43.15], [-0.96, 0.43, 43.15], [-3.92, 0.43, 43.15], [-2.44, 5.04, 41.07], [-2.44, 1.97, 41.07], [-2.44, 1.96, 39.0], [-0.96, 0.43, 39.0], [-3.91, 0.43, 39.01], [-2.44, 5.04, 36.81], [-2.42, 1.96, 36.9], [-2.45, 1.97, 34.92], [-0.95, 0.43, 34.92], [-3.91, 0.42, 34.95]], "relaxed_positions_A": [[-5.32, 1.02, 6.92], [-7.1, 2.05, 8.71], [-5.32, 1.02, 10.5], [-7.09, 2.05, 13.98], [-5.32, 1.02, 15.77], [-7.09, 2.05, 17.57], [-5.32, 1.02, 21.1], [-7.09, 2.05, 22.89], [-5.32, 1.02, 24.69], [-7.11, 1.99, 28.19], [-5.34, 0.98, 30.0], [-7.14, 2.0, 31.76], [-1.78, 1.02, 6.92], [-3.55, 2.05, 8.71], [-1.78, 1.02, 10.5], [-3.55, 2.05, 13.98], [-1.77, 1.02, 15.77], [-3.55, 2.05, 17.57], [-1.77, 1.02, 21.1], [-3.55, 2.05, 22.89], [-1.77, 1.02, 24.69], [-3.56, 1.99, 28.19], [-1.77, 0.96, 29.97], [-3.53, 2.0, 31.76], [-3.55, 4.09, 6.92], [-5.33, -1.02, 8.71], [-3.55, 4.09, 10.5], [-5.32, -1.02, 13.98], [-3.55, 4.09, 15.77], [-5.32, -1.02, 17.57], [-3.55, 4.09, 21.1], [-5.32, -1.02, 22.89], [-3.55, 4.09, 24.69], [-5.33, -1.07, 28.2], [-3.54, 4.04, 29.98], [-5.33, -1.09, 31.74], [-7.1, -2.05, 6.92], [-0.01, 2.05, 8.71], [-7.1, -2.05, 10.5], [0.0, 2.05, 13.98], [-7.09, -2.05, 15.77], [0.0, 2.05, 17.57], [-7.09, -2.05, 21.1], [0.0, 2.05, 22.89], [-7.09, -2.05, 24.69], [-0.01, 1.99, 28.17], [-7.13, -2.1, 29.98], [-0.01, 2.0, 31.79], [-0.0, 4.09, 6.92], [-1.78, 5.12, 8.71], [-0.01, 4.09, 10.5], [-1.77, 5.12, 13.98], [0.0, 4.09, 15.77], [-1.77, 5.12, 17.57], [0.0, 4.09, 21.1], [-1.77, 5.12, 22.89], [0.0, 4.09, 24.69], [-1.78, 5.06, 28.17], [-0.03, 4.03, 29.97], [-1.78, 5.07, 31.79], [-8.34, -1.1, 53.4], [-8.36, 1.95, 53.57], [-8.34, 1.96, 51.55], [-6.87, 0.42, 51.52], [-0.96, 3.49, 51.52], [-8.35, -1.11, 49.38], [-8.35, 1.96, 49.41], [-8.35, 1.96, 47.34], [-6.87, 0.42, 47.34], [-0.96, 3.5, 47.34], [-8.35, -1.11, 45.25], [-8.35, 1.96, 45.25], [-8.35, 1.96, 43.16], [-6.87, 0.42, 43.16], [-0.96, 3.5, 43.16], [-8.35, -1.11, 41.08], [-8.35, 1.96, 41.08], [-8.35, 1.96, 39.02], [-6.87, 0.42, 39.01], [-0.96, 3.49, 39.01], [-8.35, -1.11, 36.83], [-8.36, 1.96, 36.9], [-8.34, 1.96, 34.93], [-6.87, 0.42, 34.94], [-0.96, 3.49, 34.91], [-5.38, 1.97, 53.4], [-5.4, -1.12, 53.57], [-5.39, -1.11, 51.55], [-3.92, 3.49, 51.52], [-6.87, 3.49, 51.52], [-5.39, 1.96, 49.38], [-5.39, -1.11, 49.41], [-5.39, -1.11, 47.34], [-3.92, 3.5, 47.34], [-6.87, 3.5, 47.34], [-5.39, 1.96, 45.25], [-5.39, -1.11, 45.25], [-5.39, -1.11, 43.16], [-3.92, 3.5, 43.16], [-6.87, 3.5, 43.16], [-5.39, 1.96, 41.08], [-5.39, -1.11, 41.08], [-5.39, -1.11, 39.02], [-3.92, 3.49, 39.01], [-6.87, 3.49, 39.01], [-5.39, 1.96, 36.84], [-5.39, -1.11, 36.92], [-5.39, -1.11, 34.95], [-3.91, 3.5, 34.94], [-6.87, 3.5, 34.94], [-2.43, 5.04, 53.4], [-2.45, 1.95, 53.57], [-2.44, 1.96, 51.55], [-0.96, 0.42, 51.52], [-3.92, 0.42, 51.52], [-2.44, 5.03, 49.38], [-2.44, 1.96, 49.41], [-2.44, 1.96, 47.34], [-0.96, 0.42, 47.34], [-3.92, 0.42, 47.34], [-2.44, 5.03, 45.25], [-2.44, 1.96, 45.25], [-2.44, 1.96, 43.16], [-0.96, 0.42, 43.16], [-3.92, 0.42, 43.16], [-2.44, 5.03, 41.08], [-2.44, 1.96, 41.08], [-2.44, 1.96, 39.02], [-0.96, 0.42, 39.01], [-3.92, 0.42, 39.01], [-2.44, 5.03, 36.83], [-2.43, 1.96, 36.9], [-2.45, 1.96, 34.93], [-0.96, 0.42, 34.9], [-3.92, 0.42, 34.94]], "largest_force_eV_per_A": 0.042}, "run_times": ["structure search with the learned potential PET-MAD and D3 (135 atoms): 170 s on 16 vCPUs (Intel Xeon).", "r²SCAN+rVV10 potentials and edges of a bulk crystal in our DFT code, 2 runs (5 to 6 atoms): 4 to 5 s each on 16 vCPUs (AMD EPYC).", "HSE06 band edges of a bulk crystal in our DFT code, 2 runs (5 to 6 atoms): 5 to 31 s each on 16 vCPUs (AMD EPYC, Intel Xeon).", "r²SCAN+rVV10 relaxation of a slab in our DFT code, 5 runs (60 to 135 atoms): 44 to 1,170 s each on 16 vCPUs (AMD EPYC, Intel Xeon).", "r²SCAN+rVV10 single point of a slab in our DFT code, 5 runs (60 to 135 atoms): 44 to 563 s each on 16 vCPUs (AMD EPYC, Intel Xeon)."]}